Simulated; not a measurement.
{"formula": "SrAu2S4", "space_group": "I4_1/a", "property": "elastic stiffness", "method": {"name": "r²SCAN, from the stresses under strains of about 1% with the atoms relaxed, at 0 K", "program": "dft", "known_error": "In our tests of r²SCAN on semiconductors and insulators without moments, the bulk modulus was typically 6% from the measured one (167 crystals), and the shear modulus 4%, mostly too high (57)."}, "notes": ["The constants are the independent ones, in Voigt's notation, with x along a and y in the plane of a and b.", "The first three moduli are a polycrystal's, as Hill's means of Reuss's and Voigt's bounds, and they give the sound speeds and the Debye temperature. The hydrostatic bulk modulus is a single crystal's, in the limit of zero pressure. The minimum conductivity is Cahill's estimate of what vibrations alone would carry in the same solid fully disordered, at high temperature, and isn't the crystal's.", "An elastically stable crystal can still have unstable vibrations.", "The values leave out spin–orbit coupling."], "caution": "Some of these results are doubtful; see the notes after them.", "structure": {"origin_choice": 2, "cell": {"a": 7.261, "c": 12.067}, "sites": [["Sr", "4a", 0, 0.25, 0.125], ["Au", "8d", 0, 0, 0.5], ["S", "16f", 0.1467, 0.0317, 0.3251]], "relaxed_in": "r²SCAN", "starting_structure": "a guess, made by putting other elements into another crystal's structure, and relaxing or resizing it with learned potentials"}, "values": {"bulk_modulus_GPa": 58.6, "shear_modulus_GPa": 20.7, "young_modulus_GPa": 55.6, "poisson_ratio": 0.34, "elastically_stable": true, "elastic_constants_GPa": {"C11": 71.7, "C12": 36.8, "C13": 47.8, "C33": 162, "C44": 23.7, "C66": 19.1, "C16": 11.7}, "density_g_per_cm3": 6.37, "hydrostatic_bulk_modulus_GPa": 53.9, "bulk_modulus_bounds_GPa": [53.9, 63.4], "shear_modulus_bounds_GPa": [16.6, 24.9], "universal_anisotropy_index": 2.7, "bulk_over_shear_modulus": 2.83, "young_moduli_along_x_y_z_GPa": [32.7, 32.7, 120], "linear_compressibilities_along_x_y_z_per_TPa": [8.78, 8.78, 0.99], "longitudinal_sound_speed_km_per_s": 3.68, "transverse_sound_speed_km_per_s": 1.8, "mean_sound_speed_km_per_s": 2.03, "debye_temperature_K": 213, "minimum_lattice_thermal_conductivity_W_per_m_K": 0.51}, "ground_state": {"method": "r²SCAN", "program": "dft", "energy_above_hull_meV_per_atom": 0, "magnetic_order": "none"}, "notes_on_the_results": {"notes": ["The crystal is so anisotropic that its polycrystal's shear modulus, and what follows from that, is only a rough guide.", "The remaining notes are on the crystal's structure and ground state.", "At its size, the gap in r²SCAN is typically 20 to 40% too narrow, by our tests, and can be under half the real one."]}, "run_times": {"this_property": ["r²SCAN relaxation in a fixed cell for the elastic constants, 5 runs (14 atoms, 200 k-points): from 9 s (1 step) to 43 s (4 steps) on 16 vCPUs (AMD EPYC), summing to 2.4 min.", "r²SCAN single point for the elastic constants (14 atoms, 200 k-points): 19 s on 4 vCPUs (AMD EPYC).", "Together these used 39 vCPU-minutes."]}}